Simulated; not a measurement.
{"film": "amorphous In–Mg oxide (In:Mg = 5:1)", "defect": "an oxygen vacancy", "series": "Oxygen vacancies in amorphous In–Mg oxide (In:Mg = 5:1), from site to site", "method": "Plane-wave PAW DFT in our DFT code, at the one k-point (¼, ¼, ¼) and at the film's own fixed lattice. r²SCAN found the structures, with the middle of a smooth cutoff at 330 eV in the searches and then at 540 eV. HSE06, DD-PBE0 and HISS are single points at those structures, at 510 eV. DD-PBE0 has 1/ε∞ = 0.254 of exact exchange, by the film's calculated ε∞, and HISS is a double range-separated hybrid. An even number of electrons was relaxed without spin, and then tested for a lower magnetic state in r²SCAN, but in the hybrids only at saddles with a narrow gap. \"HSE06, relaxed\" is no single point, but has each structure converged again in HSE06. At each charge DFT relaxed starting structures about the site, and for a full shell that stayed there a learned potential proposed more. The lowest form at the site was taken, which needn't be the lowest in the cell. Where hops were searched, it then settled, step by step, into any lower minimum that it reaches with its electrons kept, either over less than 0.2 eV or, if that minimum is no hop away, by a way no higher than its lowest hop. Values are for the settled form unless they say otherwise. A vacancy lies at that O site of the perfect film which is left over when all O are matched to those by the least movement, so it can move while trapped electrons stay on some of the same metals. An ionised one often settles at another site, and its main level then includes that move. Annealing, which wasn't done, would let an ionised one find lower sites and the glass close up further about it, and so raise its levels. Where no other start held two electrons, some moved metals or an O by 1 to 3 Å to make room for them, and how fast such a form arises is unknown. A hop moves an O or H by over 1.5 Å to another site, or changes what an H is bonded to. It keeps any trapped electrons at every minimum and saddle on its way, and in r²SCAN has a barrier back of at least 0.15 eV. Its barrier is r²SCAN's highest saddle over the start, with no zero-point energy or correction for images. Where it has several, those within 0.1 eV of that one were tested too, and some lower ones, as where its prefactor is large. Its rate adds the waiting time over any of them that lengthens the wait by a quarter or more in some method. An untested one may still be the slowest. A rate is along that one way, and counts no time in any minimum but the start. A hop's end may fall further. A single hop may be undone, so these aren't the activation energies of diffusion. Climbing-image nudged elastic bands (NEBs) ran towards the likeliest neighbouring minima. A saddle was sought at each hump, and any that converged was relaxed down both sides, until saddles, or NEBs with no hump, joined the two ends, or a few rounds had run. The lowest hops found are given, with each sort of end in turn. Rates are from harmonic transition-state theory with quantum modes and no thermal expansion, times Skodje and Truhlar's tunnelling factor for a parabolic barrier. A prefactor is one saddle's rate divided by exp(−barrier/kT), so it includes the zero-point energy, which the barrier leaves out. Every method's rate has r²SCAN's prefactor, in which any other mode within 15 cm⁻¹ of zero counts as 15. The modes are the whole cell's, at the lower cutoff. Structures and charges are r²SCAN's. A metal counts as bonded to O and to H within 2.65 and 2.45 Å for In and 2.65 and 2.45 Å for Mg. A bond to O is broken or made if it passes that by 0.15 Å on both sides. Coordinates are in Å from the O, the vacant site, the H or the middle of two H.", "film's_making": "The film is modelled by 6 cubic and periodic cells of 145 atoms, with no surface and no hydrogen of their own. They're fully oxidised (In at +3, Mg at +2), so no cation dopes them, and they have no carriers. A learned potential cooled each from a melt, at 30 K/ps from 1,900 to 700 K, at no pressure. Its cations began mixed at random, and cells so small can't show whether they would separate. 2 more of this film's cells were dropped for beginning to crystallise. r²SCAN relaxed the cells to zero pressure, though a cube keeps a shear stress, mostly of 1 to 2 GPa, and aged them: it put a vacancy (neutral, and +2) or a proton at each O, or a hydride beside each metal atom, relaxed, undid that and relaxed again, and kept forms that were over 0.04 eV lower with no O–O or metal–metal bond. A wider search can still find lower ones. A sputtered or ALD film isn't made so, and its structure may differ.", "known_errors": "A random sample of defects was repeated, across some tens of amorphous oxides of In or Sn with various other cations. At the same structures, 55 r²SCAN barriers differed in VASP by 0.04 eV (root mean square; 5% of their mean). Against the RPA at the same structures, 227 barriers differed by 14% of their mean in r²SCAN, 8% in HSE06, 7% in DD-PBE0 and 18% in HISS (root mean squares). On average r²SCAN's were 7% lower, and HISS's 7% higher. The following tests are of the same methods in amorphous In–Ga–Zn oxides, and not in this film. At 34 sites r²SCAN's search was repeated with twice the effort and another seed. Of their 50 lowest barriers, 37 stayed within 0.05 eV. The rest moved by a median of 24%, and three several-fold, mostly as the defect began in another form. At the full cutoff and with opposite finite differences, 12 hops' r²SCAN prefactors moved by 0.08 of a decade (root mean square; 20%), but the harmonic approximation itself wasn't tested. Converged again in cells eight times as large, in r²SCAN at the lower cutoff, 61 barriers moved by 0.10 eV (root mean square; 12% of their mean), and most where the defect rearranges the film widely. Nine more had saddles whose filled level lay over r²SCAN's conduction edge or within 0.3 eV of it, and at least four of those ionised. Even with their electrons kept at the defect, the nine fell by 25% on average (17% in HSE06 at those structures), and two by over 75%. ", "lab_check": "Nothing that this method gives for defects in this film has been checked against measurements. Against six measured amorphous oxides with Sn or Mg, HSE06's gaps were on average 31% too narrow, and HISS's and DD-PBE0's 12 and 15% off (root mean squares). What follows is of the same method in oxides of In, Ga and Zn alone. We found no measured barrier or rate that is known to be this defect's, so these values are unchecked. Models of films' anneals and transistors' drift that were built on like calculations have missed their tests against measurements.", "cell": {"atoms": "In50 Mg10 O85", "side_Å": 12.34, "film's_density_g/cm³": 6.47}, "site": "cell 4, site 144 (In4), an O that was chosen at random, apart from its cell's others", "charges": [{"charge": "+2", "start": {"vacant_O_site_in_the_perfect_film": {"its_metals_(and_how_many_O_each_has)": "In at 2.20 Å (6 O), In at 2.28 Å (6 O), In at 2.34 Å (6 O), In at 2.37 Å (7 O)", "Bader_charge_e": -1.33, "electron's_potential_energy_over_the_mean_at_O_eV": 0.32}}, "search": "12 relaxations at neighbouring places, 12 NEBs and 12 saddles", "hops": [{"hop": "the vacancy moves", "saddles_on_the_way": 1, "film's_change": {"furthest_move": "O by 2.31 Å", "move_over_0.5_Å": "1 O", "bonds_broken": "1 In–O and 2 Mg–O", "bonds_made": "2 In–O"}, "saddle": {"its_unstable_mode_moves_most": "O", "moving_O's_metals": "In at 2.12 Å (5 O), Mg at 2.23 Å (5 O), In at 2.24 Å (7 O)", "atoms_within_3.5_Å_of_the_moving_O_xyz": "O 0.00 0.00 0.00; In 0.80 -1.93 -0.36; Mg 2.02 0.43 0.84; In -1.21 1.67 -0.87; O 0.98 0.14 2.45; In -1.06 0.38 2.41; O -1.26 2.27 1.49; O 2.80 -1.43 0.43; O 0.12 1.53 -2.79; O -2.35 0.43 -2.20; O -0.35 -2.36 -2.23; O 2.81 1.61 -0.57; O 0.05 3.38 -0.62; In 2.16 1.01 -2.55", "imaginary_wavenumber_cm⁻¹": 46}, "end": {"metals_about_the_emptied_site": "In3Mg"}, "end_over_the_start_eV": {"r²SCAN": 0.19, "HSE06": 0.23, "DD-PBE0": 0.23, "HISS": 0.27, "HSE06, relaxed": 0.23}, "barrier_eV": {"r²SCAN": 0.44, "HSE06": 0.48, "DD-PBE0": 0.48, "HISS": 0.52, "HSE06, relaxed": 0.49}, "barrier's_range_across_methods": {"eV": 0.08, "percent_of_their_mean": 16}, "zero-point_change_eV": -0.03, "rates": {"100 °C": {"prefactor_THz": 20.0, "log10_of_the_rate_per_second": {"r²SCAN": 7.3, "HSE06": 6.8, "DD-PBE0": 6.8, "HISS": 6.3, "HSE06, relaxed": 6.7}, "range_in_decades": 1.0}, "250 °C": {"prefactor_THz": 19.0, "log10_of_the_rate_per_second": {"r²SCAN": 9.0, "HSE06": 8.7, "DD-PBE0": 8.7, "HISS": 8.3, "HSE06, relaxed": 8.6}, "range_in_decades": 0.7}, "400 °C": {"prefactor_THz": 19.0, "log10_of_the_rate_per_second": {"r²SCAN": 10.0, "HSE06": 9.7, "DD-PBE0": 9.7, "HISS": 9.4, "HSE06, relaxed": 9.6}, "range_in_decades": 0.6}}}, {"hop": "the vacancy moves", "saddles_on_the_way": 1, "film's_change": {"furthest_move": "O by 1.97 Å", "move_over_0.5_Å": "1 O", "bonds_broken": "2 In–O", "bonds_made": "1 In–O"}, "saddle": {"its_unstable_mode_moves_most": "O", "moving_O's_metals": "In at 2.05 Å (5 O), In at 2.05 Å (6 O), In at 2.38 Å (6 O)", "atoms_within_3.5_Å_of_the_moving_O_xyz": "O 0.00 0.00 0.00; In -0.51 -1.73 -0.98; In 0.76 1.88 0.32; In -1.89 -0.08 1.45; O -1.47 1.96 1.09; O -2.44 -1.30 -0.21; In 0.62 0.62 -2.81; O 2.05 1.50 -1.58; O 1.60 -2.50 -1.28; O -0.52 -3.17 0.51; O 3.24 -0.19 0.47; O 0.91 2.15 2.58", "imaginary_wavenumber_cm⁻¹": 124}, "end": {"metals_about_the_emptied_site": "In3"}, "end_over_the_start_eV": {"r²SCAN": 0.55, "HSE06": 0.7, "DD-PBE0": 0.7, "HISS": 0.84, "HSE06, relaxed": 0.68}, "barrier_eV": {"r²SCAN": 0.75, "HSE06": 0.8, "DD-PBE0": 0.8, "HISS": 0.86, "HSE06, relaxed": 0.8}, "barrier's_range_across_methods": {"eV": 0.11, "percent_of_their_mean": 14}, "zero-point_change_eV": -0.02, "rates": {"100 °C": {"prefactor_THz": 5.0, "log10_of_the_rate_per_second": {"r²SCAN": 2.5, "HSE06": 1.9, "DD-PBE0": 1.9, "HISS": 1.1, "HSE06, relaxed": 1.8}, "range_in_decades": 1.5}, "250 °C": {"prefactor_THz": 4.7, "log10_of_the_rate_per_second": {"r²SCAN": 5.4, "HSE06": 5.0, "DD-PBE0": 5.0, "HISS": 4.4, "HSE06, relaxed": 4.9}, "range_in_decades": 1.1}, "400 °C": {"prefactor_THz": 4.6, "log10_of_the_rate_per_second": {"r²SCAN": 7.0, "HSE06": 6.7, "DD-PBE0": 6.7, "HISS": 6.2, "HSE06, relaxed": 6.7}, "range_in_decades": 0.8}}, "notes": ["In HISS there is little or no barrier back, so the end wouldn't last."]}, {"hop": "the vacancy moves", "saddles_on_the_way": 1, "film's_change": {"furthest_move": "O by 2.89 Å", "move_over_0.5_Å": "1 O and 1 In", "bonds_broken": "3 In–O", "bonds_made": "3 In–O"}, "saddle": {"its_unstable_mode_moves_most": "O", "moving_O's_metals": "In at 2.07 Å (5 O), In at 2.12 Å (6 O), In at 2.26 Å (6 O)", "atoms_within_3.5_Å_of_the_moving_O_xyz": "O 0.00 0.00 0.00; In -1.66 -1.18 0.33; In 1.51 0.46 -1.42; In -0.56 1.47 1.63; O 1.52 1.31 1.59; O -1.02 -0.58 2.42; In 1.54 -0.65 2.20; O 0.30 -0.77 -2.68; O 0.14 2.29 -2.17; O -2.74 1.21 1.34; O -1.92 -2.32 -1.50", "imaginary_wavenumber_cm⁻¹": 101}, "end": {"metals_about_the_emptied_site": "In4"}, "end_over_the_start_eV": {"r²SCAN": 0.08, "HSE06": 0.24, "DD-PBE0": 0.24, "HISS": 0.42, "HSE06, relaxed": 0.24}, "barrier_eV": {"r²SCAN": 0.82, "HSE06": 0.85, "DD-PBE0": 0.86, "HISS": 0.93, "HSE06, relaxed": 0.84}, "barrier's_range_across_methods": {"eV": 0.1, "percent_of_their_mean": 12}, "zero-point_change_eV": -0.03, "rates": {"100 °C": {"prefactor_THz": 39.0, "log10_of_the_rate_per_second": {"r²SCAN": 2.5, "HSE06": 2.1, "DD-PBE0": 2.0, "HISS": 1.1, "HSE06, relaxed": 2.2}, "range_in_decades": 1.4}, "250 °C": {"prefactor_THz": 37.0, "log10_of_the_rate_per_second": {"r²SCAN": 5.6, "HSE06": 5.4, "DD-PBE0": 5.3, "HISS": 4.7, "HSE06, relaxed": 5.4}, "range_in_decades": 1.0}, "400 °C": {"prefactor_THz": 37.0, "log10_of_the_rate_per_second": {"r²SCAN": 7.4, "HSE06": 7.2, "DD-PBE0": 7.2, "HISS": 6.6, "HSE06, relaxed": 7.2}, "range_in_decades": 0.8}}}]}], "note_on_the_runs": "A run of rough relaxations has up to four, with the time of all and the steps of the longest.", "run_times": ["rough r²SCAN relaxations of a search, in our DFT code, 3 runs (144 atoms): 232 to 1,280 s each on 4 vCPUs (AMD EPYC, Intel Xeon).", "rough r²SCAN bands, with their saddles and descents, in our DFT code, 12 runs (144 atoms): 306 to 2,158 s each on 4 vCPUs (AMD EPYC, Intel Xeon).", "r²SCAN saddle search and single point, in our DFT code, 3 runs (144 atoms): 226 to 650 s each on 8 vCPUs (AMD EPYC, Intel Xeon).", "single points in HSE06, DD-PBE0, HISS, with the search for lower states, in our DFT code, 2 runs (144 atoms): 49 to 51 s each on one H100.", "HSE06 saddle search and single point, in our DFT code (144 atoms): 25 s on one H100.", "r²SCAN relaxation and single point, in our DFT code, 3 runs (144 atoms): 175 to 261 s each on 8 vCPUs (AMD EPYC, Intel Xeon).", "HSE06 relaxation and single point, in our DFT code, 3 runs (144 atoms): 455 to 965 s each on 16 vCPUs (AMD EPYC, Intel Xeon).", "the whole cell's rough r²SCAN force constants, by finite differences, in our DFT code, 4 runs (144 atoms): 5,378 to 7,165 s each on 16 vCPUs (Intel Xeon).", "single points in HSE06, DD-PBE0, HISS, with the search for lower states, in our DFT code, 4 runs (144 atoms): 739 to 1,724 s each on 16 vCPUs (AMD EPYC, Intel Xeon).", "HSE06 saddle search and single point, in our DFT code, 2 runs (144 atoms): 1,048 to 1,364 s each on 16 vCPUs (Intel Xeon)."]}